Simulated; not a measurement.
{"formula": "SrBOF3", "space_group": "P2_1/c", "property": "effective masses", "method": {"name": "r²SCAN without spin–orbit coupling or phonons, as the bare bands' conductivity masses, averaged over each edge's carriers at 300 K", "program": "The DFT code and BoltzTraP2 26.3.1", "known_error": "We have no test on bands as narrow as its holes', whose masses depend strongly on the functional, and whose real carriers often hop as small polarons, while in our tests the electrons' masses of 12 semiconductors were 8% off HSE06's."}, "notes": ["A carrier's mass is the harmonic mean over directions.", "The distance to the next band is the least at one k-point, among the states within 0.1 eV of the edge.", "A density-of-states mass gives the effective density of states at 300 K, and can lie under the conductivity mass where a band isn't parabolic.", "Coordinates of k are in the reciprocal axes of the conventional cell.", "The remaining notes are on the crystal's structure and ground state.", "The gap of a halide in r²SCAN is typically 25 to 35% too narrow, by our tests."], "values": {"electron_mass_mₑ": 0.57, "electron_masses_by_direction_mₑ": {"along b": 0.52, "at 7° from the normal to the bc plane": 0.56, "at 7° from c": 0.63}, "electron_density_of_states_mass_mₑ": 0.57, "effective_density_of_conduction_states_at_300_K_per_cm3": 1.1e+19, "conduction_bottom_at": "Γ", "distance_to_the_next_conduction_band_eV": 0.61, "hole_mass_mₑ": 8.9, "hole_masses_by_direction_mₑ": {"at 20° from the normal to the bc plane": 5.6, "at 20° from c": 9.3, "along b": 20}, "hole_density_of_states_mass_mₑ": 7.7, "effective_density_of_valence_states_at_300_K_per_cm3": 5.4e+20, "valence_top_at": "zone-boundary point k = (0.5, 0, 0)", "distance_to_the_next_valence_band_eV": 0.0}, "structure": {"cell": {"a": 4.451, "b": 14.606, "c": 4.268, "beta": 91.28}, "sites": [["Sr", "4e", 0.229, 0.0875, 0.2586], ["B", "4e", 0.267, 0.7069, 0.6694], ["O", "4e", 0.196, 0.7138, 0.3445], ["F", "4e", 0.1248, 0.6244, 0.7772], ["F", "4e", 0.2715, 0.5068, 0.2571], ["F", "4e", 0.4133, 0.1859, 0.7814]], "relaxed_in": "r²SCAN", "starting_structure": "a guess, made by putting other elements into another crystal's structure, and relaxing or resizing it with learned potentials"}, "ground_state": {"method": "r²SCAN", "program": "dft", "energy_above_hull_meV_per_atom": 4, "magnetic_order": "none"}, "run_times": {"this_property": ["r²SCAN single point with band energies, 6 runs (24 atoms, 32 k-points): from 13 s (bands at 86 k-points) to 26 s (bands at 216 k-points) on 16 vCPUs (AMD EPYC), summing to 98 s.", "BoltzTraP2, band interpolation and Boltzmann transport (24 atoms, 6 bands, 531 irreducible k-points): 25 s on 4 vCPUs (AMD EPYC).", "Together these used 28 vCPU-minutes."]}}